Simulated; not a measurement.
{"series": "Adsorption of ethyl compounds, EtX, on bare β-Si₃N₄(0001), beyond DFT", "what_changes": "the head group X", "about": "These values are gathered from the members' own records, and the series may have further members that aren't given here. A pair of members is compared in the methods that have both. The methods disagree on it if two put it in opposite orders, each by more than any stated margin, and it's otherwise too close to tell if one is within that margin. Signs are counted likewise. A percentage is null where the mean size is within the margin. Agreement between methods doesn't show that they're right.", "quantities": [{"quantity": "adsorption energy, in eV", "methods_and_checks": ["Plane-wave PAW DFT, with one adsorbate in a periodic slab's cell. A learned potential proposed the poses, r²SCAN+rVV10 relaxed the best, and the other functionals took its lowest structure, which they relaxed again on metals and left as it was elsewhere, so another form may be lower in them. Each value is for the lowest structure found in which the adsorbate stays whole, counted from the clean slab and the free adsorbate, and is negative for binding. A member that reacted in every start, or in effect in its lowest structure, is missing. Reactions weren't searched for and no barrier was calculated, so a member with no remark on a lower product may be only metastable too. Members can also differ in their cell, as each one's coverage shows, and unlike surfaces in their slab's thickness and in how fully they're ended. The methods beyond DFT are single points on r²SCAN+rVV10's structures. The RPA takes the whole slab and PBEsol's orbitals, and rSE adds renormalised single excitations. A CCSD(T)-corrected value is RPA+rSE's on the slab, or failing that r²SCAN+rVV10's, plus CCSD(T)'s difference from it on a capped cluster."], "members": [{"member": "EtOH", "note": "0.7 per nm²; O bonded to the surface's Si at 1.80 Å; counted from a metastable form of the clean slab; the search also met a lower product of a reaction, at -4.03 eV in r²SCAN+rVV10; in r²SCAN+rVV10 its class is unchecked against measurements; its own record has a doubt; in CCSD(T) its class is unchecked against measurements. ", "CCSD(T)-corrected": -1.88, "RPA+rSE": -1.78, "RPA": -1.7, "r²SCAN+rVV10": -1.89, "rev-vdW-DF2": -1.68, "RPBE-D3": -1.5, "HSE06-D3": -1.9, "ωB97M-V": -1.94}, {"member": "EtSH", "note": "0.7 per nm²; S bonded to the surface's Si at 2.28 Å; counted from a metastable form of the clean slab; the search also met a lower product of a reaction, at -3.31 eV in r²SCAN+rVV10; in r²SCAN+rVV10 its class is unchecked against measurements; in CCSD(T) its class is unchecked against measurements", "CCSD(T)-corrected": -1.87, "RPA+rSE": -1.86, "RPA": -1.72, "r²SCAN+rVV10": -1.96, "rev-vdW-DF2": -1.82, "RPBE-D3": -1.76, "HSE06-D3": -2.07, "ωB97M-V": -1.93}], "agreement": {"margin": 0.05, "all methods": {"on_each_member's_sign": {"agree": 2, "disagree": 0}, "on_each_pair's_order": {"agree": 0, "disagree": 0, "too_close_to_tell": 1}}, "RPA+rSE against CCSD(T)-corrected": {"on_each_member's_sign": {"agree": 2, "disagree": 0}, "on_each_pair's_order": {"agree": 0, "disagree": 0, "too_close_to_tell": 1}, "mean_difference": 0.055, "mean_absolute_difference_as_percent_of_the_mean_size": 2.9, "mean_absolute_difference_in_changes_between_members_as_percent_of_their_mean_size": null}, "RPA against CCSD(T)-corrected": {"on_each_member's_sign": {"agree": 2, "disagree": 0}, "on_each_pair's_order": {"agree": 0, "disagree": 0, "too_close_to_tell": 1}, "mean_difference": 0.165, "mean_absolute_difference_as_percent_of_the_mean_size": 8.8, "mean_absolute_difference_in_changes_between_members_as_percent_of_their_mean_size": null}, "r²SCAN+rVV10 against CCSD(T)-corrected": {"on_each_member's_sign": {"agree": 2, "disagree": 0}, "on_each_pair's_order": {"agree": 0, "disagree": 0, "too_close_to_tell": 1}, "mean_difference": -0.05, "mean_absolute_difference_as_percent_of_the_mean_size": 2.7, "mean_absolute_difference_in_changes_between_members_as_percent_of_their_mean_size": null}, "rev-vdW-DF2 against CCSD(T)-corrected": {"on_each_member's_sign": {"agree": 2, "disagree": 0}, "on_each_pair's_order": {"agree": 0, "disagree": 0, "too_close_to_tell": 1}, "mean_difference": 0.125, "mean_absolute_difference_as_percent_of_the_mean_size": 6.7, "mean_absolute_difference_in_changes_between_members_as_percent_of_their_mean_size": null}, "RPBE-D3 against CCSD(T)-corrected": {"on_each_member's_sign": {"agree": 2, "disagree": 0}, "on_each_pair's_order": {"agree": 0, "disagree": 0, "too_close_to_tell": 1}, "mean_difference": 0.245, "mean_absolute_difference_as_percent_of_the_mean_size": 13.1, "mean_absolute_difference_in_changes_between_members_as_percent_of_their_mean_size": null}, "HSE06-D3 against CCSD(T)-corrected": {"on_each_member's_sign": {"agree": 2, "disagree": 0}, "on_each_pair's_order": {"agree": 0, "disagree": 0, "too_close_to_tell": 1}, "mean_difference": -0.11, "mean_absolute_difference_as_percent_of_the_mean_size": 5.9, "mean_absolute_difference_in_changes_between_members_as_percent_of_their_mean_size": null}, "ωB97M-V against CCSD(T)-corrected": {"on_each_member's_sign": {"agree": 2, "disagree": 0}, "on_each_pair's_order": {"agree": 0, "disagree": 0, "too_close_to_tell": 1}, "mean_difference": -0.06, "mean_absolute_difference_as_percent_of_the_mean_size": 3.2, "mean_absolute_difference_in_changes_between_members_as_percent_of_their_mean_size": null}}}]}